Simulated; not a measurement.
{"subject": "Segregation of Au to the Σ11 (332)[1-10] symmetric tilt boundary of Mo (bcc)", "series": ["Guests at the Σ11 (332)[1-10] symmetric tilt boundary of Mo (bcc), in which the guest changes", "Au at the grain boundaries of Mo (bcc), in which the boundary changes", "Au at the Σ11 (332)[1-10] symmetric tilt boundary of bcc metals, in which the host changes"], "method": "Plane-wave PAW r²SCAN, at a cutoff of 450 eV, with no spin–orbit coupling, zero-point energy or entropy. The periodic cell has 152 sites and one guest for every 0.93 nm² of the boundary, 10.3 Å from its images. Its size is fixed, and its second boundary, whose atoms are held, is 13.0 Å away. The learned potential PET-MAD proposed forms at the boundary from 21 starts. r²SCAN relaxed 6 of those forms, mostly the likeliest to be lowest. The perfect crystal, in a cell of 128 sites, was searched likewise. The starts had the guest both on sites and in holes, and an atom that it replaces goes to the perfect crystal. A guest beside a vacancy wasn't tried, and a large one may lie lower there. Relaxations ran to 0.015 eV/Å, looser than the program's default, on 4 k-points with a Gaussian smearing of 0.25 eV. Each energy is a single point on 24 k-points, at a smearing of 0.15 eV, with a search for lower electronic states, extrapolated to no smearing. In those the program solves a few k-points and interpolates to the rest, which isn't its default, and the search's trials take a coarser mesh. The other cells' meshes are about as dense. The other methods are such single points on r²SCAN's lowest structures, scaled to their own volume of Mo: PBEsol (330 eV, lengths × 0.9932) and RPBE (330 eV, lengths × 1.008). Neighbours are an element's atoms up to 1.25 times as far as its nearest. A segregation energy is a form's energy less that of the guest's lowest form in the perfect crystal, so a negative one means that the boundary binds it. Whether the guest would dissolve or precipitate isn't tested.", "known_errors": "In our tests on 14 cases in metals, twice the area moved the lowest segregation energy by 0.04 eV on average (6% of the mean size, and at most 0.20 eV), and the change in the work of separation by 0.05 eV on average (5% of the mean size, and at most 0.39 eV). Harder searches on other potentials found a form over 0.05 eV lower, in the bulk or at the boundary, in none of 40 random cases, and on the faces in 1 of 40.", "lab_check": "This sort missed its lab check, of segregation energies in metals. Differences between guests' enthalpies in one metal were off by 0.43 eV, or 139% of their measured size. The median of three of our higher-energy boundaries stood for a polycrystal. Ours is the lowest site's energy at 0 K, while a measurement is made hot, and averages over many sites.", "clean_boundary": {"method": "r²SCAN", "crystal": "bcc", "sigma": 11, "disorientation_deg": 50.48, "energy_J_m2": 1.934, "excess_volume_A": 0.22, "work_of_separation_J_m2": 4.58, "roomiest_hole_radius_A": 2.0, "roomiest_hole_radius_in_the_bulk_A": 1.76, "repeat_in_coincidence_cells": 1, "found_by": "A search of 5,443 trials on interatomic potentials, ranked by the learned PET-MAD, varied the grains' slide, the boundary's number of atoms and its repeat, at the crystal's composition. r²SCAN relaxed the lowest candidates, and this is the lowest of those that ended soundly, or the simplest that ties with it. Another form lies within 3% of its energy."}, "in_the_perfect_crystal": [{"form": "in place of Mo", "r²SCAN": {"site_without_the_guest": {"neighbours": "14 Mo at a mean 2.91 Å", "Voronoi_volume_A3": 15.6}, "guest_to_neighbours_A": {"Mo": [2.8, 2.8, 2.8, 2.8, 2.8, 2.8, 2.8, 2.8, 3.11, 3.11, 3.11, 3.11, 3.11, 3.11]}, "guest_Voronoi_volume_A3": 16.3, "largest_move_of_the_host_A": 0.07, "guest_Bader_charge_e": -1.15}}], "at_the_boundary": [{"form": "in place of Mo, 0.7 Å from the plane", "such_places_per_nm2": 8.59, "r²SCAN": {"site_without_the_guest": {"neighbours": "12 Mo at a mean 2.84 Å", "Voronoi_volume_A3": 15.6}, "guest_to_neighbours_A": {"Mo": [2.6, 2.64, 2.72, 2.78, 2.78, 2.84, 2.94, 2.95, 2.95, 2.97, 2.97, 3.1]}, "guest_Voronoi_volume_A3": 16.2, "largest_move_of_the_host_A": 0.16, "guest_Bader_charge_e": -1.29, "segregation_energy_eV": -1.42}}, {"form": "in place of Mo, 1.9 Å from the plane", "such_places_per_nm2": 8.59, "r²SCAN": {"site_without_the_guest": {"neighbours": "12 Mo at a mean 2.83 Å", "Voronoi_volume_A3": 15.5}, "guest_to_neighbours_A": {"Mo": [2.6, 2.67, 2.67, 2.8, 2.8, 2.86, 2.91, 2.93, 2.94, 3.01, 3.01, 3.21]}, "guest_Voronoi_volume_A3": 16.4, "largest_move_of_the_host_A": 0.58, "guest_Bader_charge_e": -1.26, "segregation_energy_eV": -1.1}}, {"form": "in place of Mo, 2.5 Å from the plane", "such_places_per_nm2": 8.59, "r²SCAN": {"site_without_the_guest": {"neighbours": "13 Mo at a mean 2.91 Å", "Voronoi_volume_A3": 16.5}, "guest_to_neighbours_A": {"Mo": [2.8, 2.8, 2.81, 2.81, 2.83, 2.83, 2.93, 2.94, 2.96, 3.1, 3.2, 3.28, 3.31, 3.31]}, "guest_Voronoi_volume_A3": 17.6, "largest_move_of_the_host_A": 0.62, "guest_Bader_charge_e": -1.06, "segregation_energy_eV": -0.99}}, {"form": "in place of Mo, 1.0 Å from the plane (the roomiest site)", "such_places_per_nm2": 8.59, "r²SCAN": {"site_without_the_guest": {"neighbours": "13 Mo at a mean 2.99 Å", "Voronoi_volume_A3": 17.8}, "guest_off_that_site_A": 0.34, "guest_to_neighbours_A": {"Mo": [2.78, 2.78, 2.81, 2.81, 2.81, 2.82, 2.99, 3.02, 3.06, 3.08, 3.2, 3.38, 3.47]}, "guest_Voronoi_volume_A3": 18.0, "largest_move_of_the_host_A": 0.09, "guest_Bader_charge_e": -1.0, "segregation_energy_eV": -0.97}}, {"form": "in place of Mo, 3.8 Å from the plane", "such_places_per_nm2": 8.59, "r²SCAN": {"site_without_the_guest": {"neighbours": "14 Mo at a mean 2.91 Å", "Voronoi_volume_A3": 15.8}, "guest_to_neighbours_A": {"Mo": [2.74, 2.74, 2.76, 2.83, 2.87, 2.87, 2.88, 2.88, 2.96, 3.02, 3.21, 3.28, 3.28, 3.32]}, "guest_Voronoi_volume_A3": 17.1, "largest_move_of_the_host_A": 0.61, "guest_Bader_charge_e": -1.09, "segregation_energy_eV": -0.45}}, {"form": "in place of Mo, 3.1 Å from the plane (the tightest site)", "such_places_per_nm2": 8.59, "r²SCAN": {"site_without_the_guest": {"neighbours": "12 Mo at a mean 2.85 Å", "Voronoi_volume_A3": 15.3}, "guest_to_neighbours_A": {"Mo": [2.71, 2.73, 2.74, 2.77, 2.77, 2.81, 2.81, 2.81, 3.01, 3.01, 3.08, 3.1, 3.36, 3.36]}, "guest_Voronoi_volume_A3": 16.1, "largest_move_of_the_host_A": 0.11, "guest_Bader_charge_e": -1.12, "segregation_energy_eV": 0.25}}], "lowest_form": {"segregation_energy_eV": {"r²SCAN": -1.42, "PBEsol": -1.3, "RPBE": -1.25}, "agreement": "The methods agree on the sign. In r²SCAN, PBEsol and RPBE the boundary binds the guest. They span 0.17 eV, or 12% of the largest."}, "cohesion": {"method": "The cell is parted at the weakest cut that was found for the clean boundary (others may be as weak) by 13 Å of vacuum, with a dipole correction, and relaxed. The change in the work of separation is the guest's energy on the faces less that in its lowest form at the boundary (Rice and Wang's measure), so a positive one strengthens it and a negative one embrittles it. This is ideal brittle parting, with no plasticity, and it matters only as far as the guest gathers there. r²SCAN relaxed 3 of the potential's forms on the faces. Some places that would also draw an added Mo atom out of the perfect crystal aren't counted for an added guest.", "lab_check": "This sort passed its lab check, of the sign of a guest's effect on cohesion in metals. Most of those measurements are loose, and the size of the change is unchecked.", "with_the_guest_in_its_lowest_form_on_or_just_under_either_face": {"form": "in place of Mo, 0.2 Å beyond the outermost plane of a face", "r²SCAN": {"site_without_the_guest": {"neighbours": "7 Mo at a mean 2.78 Å"}, "guest_to_neighbours_A": {"Mo": [2.7, 2.78, 2.78, 2.89, 3.03, 3.09, 3.1]}, "largest_move_of_the_host_A": 0.12, "guest_Bader_charge_e": -0.84, "change_in_work_function_eV": 0.15, "segregation_energy_eV": -2.16}, "change_in_work_of_separation_eV_per_guest": {"r²SCAN": -0.74, "PBEsol": -0.79, "RPBE": -0.95}, "at_this_coverage": {"r²SCAN": {"J_m2": -0.13, "percent_of_the_clean_work": -2.8}}, "agreement": "The methods agree on the sign. In r²SCAN, PBEsol and RPBE it lowers the work of separation of the boundary. They span 0.21 eV, or 22% of the largest."}, "with_the_guest_left_where_that_cut_finds_it": "the same form"}, "structure": {"about": "The lowest form at the boundary, relaxed in r²SCAN, in Å, from the guest outwards. The boundary is normal to z.", "cell": [[8.912, 5.225, 0.0], [-8.912, 5.225, 0.0], [0.0, 0.0, 25.967]], "atoms": "Au 0.00 0.00 0.00; Mo 0.00 0.31 2.59; Mo 0.00 0.53 -2.58; Mo 0.00 -2.41 -1.26; Mo 2.35 1.46 -0.23; Mo -2.36 1.45 -0.23; Mo 0.00 -2.53 1.29; Mo -0.01 2.64 1.31; Mo 2.19 -0.89 -1.77; Mo -2.19 -0.89 -1.77; Mo 2.21 -1.11 1.64; Mo -2.22 -1.11 1.64; Mo 0.00 2.85 -1.22; Mo 2.22 1.74 3.11; Mo -2.23 1.74 3.12; Mo 0.00 -1.85 -3.86; Mo 2.23 1.94 -3.14; Mo -2.23 1.94 -3.14; Mo 0.00 -2.03 3.81; Mo 2.20 -3.78 -0.30; Mo -2.21 -3.78 -0.30; Mo 4.47 0.04 -0.01; Mo -4.48 0.04 -0.01; Mo 0.00 3.19 3.80; Mo 2.23 -0.63 4.45; Mo -2.24 -0.63 4.45; Mo 2.23 -0.43 -4.49; Mo -2.24 -0.43 -4.49; Mo 2.22 -3.28 -3.15; Mo -2.23 -3.28 -3.15; Mo 4.44 0.33 2.50; Mo 0.00 3.37 -3.85; Mo -4.45 0.33 2.51; Mo 4.45 0.53 -2.51; Mo -4.46 0.53 -2.51; Mo 2.22 -3.47 3.10; Mo 4.42 -2.34 -1.24; Mo -2.23 -3.47 3.10; Mo -4.42 -2.34 -1.24; Mo 0.00 -5.20 0.00; Mo 0.00 0.82 5.17; Mo 4.44 -2.53 1.29; Mo -4.45 -2.53 1.29; Mo 0.00 1.01 -5.19; Mo 0.00 -4.73 -2.52; Mo 0.00 -4.92 2.51; Mo 4.44 -1.85 -3.84; Mo -4.45 -1.85 -3.84; Mo 4.45 -2.03 3.80; Mo -4.46 -2.03 3.80; Mo 2.23 2.23 5.80; Mo -2.24 2.23 5.80; Mo -0.01 -1.36 -6.52; Mo 0.00 -1.58 6.48; Mo 0.00 -4.22 -5.18; Mo 2.22 2.44 -5.84; Mo -2.24 2.44 -5.85; Mo 0.00 -4.42 5.14; Mo 4.45 0.80 5.14; Mo 2.23 -2.79 -5.85; Mo -4.46 0.80 5.14; Mo -2.24 -2.79 -5.85; Mo 2.23 -3.00 5.79; Mo -2.24 -3.00 5.79; Mo 4.45 1.01 -5.18; Mo -4.46 1.01 -5.17; Mo 6.68 -0.93 -1.80; Mo 6.69 -1.14 1.65; Mo -6.69 -0.93 -1.81; Mo -6.70 -1.14 1.65; Mo 0.00 3.66 6.47; Mo 2.22 -0.15 7.15; Mo -2.23 -0.15 7.15; Mo 2.22 0.07 -7.20; Mo -2.23 0.07 -7.20; Mo -0.01 3.86 -6.52; Mo -0.01 1.28 7.82; Mo -0.01 1.50 -7.85; Mo 4.45 -1.36 -6.52; Mo 4.45 -1.57 6.47; Mo -4.46 -1.36 -6.52; Mo -4.46 -1.57 6.47; Mo 6.68 -0.63 4.43; Mo -6.69 -0.63 4.44; Mo 6.68 -0.43 -4.49; Mo -6.69 -0.43 -4.50; Mo -0.01 -3.73 -7.84; Mo -0.01 -3.95 7.81; Mo 4.45 1.28 7.82; Mo -4.46 1.28 7.82; Mo 2.22 -2.29 -8.55; Mo -2.23 -2.30 -8.55; Mo 2.22 -2.52 8.49; Mo -2.23 -2.52 8.49; Mo 4.45 1.50 -7.84; Mo -4.46 1.50 -7.84; Mo 2.22 2.70 8.49; Mo -2.23 2.70 8.50; Mo -0.01 -1.10 9.14; Mo -0.01 -0.88 -9.19; Mo 2.22 2.93 -8.55; Mo -2.24 2.93 -8.55; Mo 6.68 -0.15 7.14; Mo -6.69 -0.15 7.14; Mo 6.68 0.07 -7.20; Mo -6.69 0.07 -7.19; Mo -0.01 4.13 9.14; Mo 2.22 0.33 9.85; Mo -2.23 0.33 9.85; Mo 2.22 0.56 -9.88; Mo -2.24 0.56 -9.88; Mo -0.01 4.34 -9.19; Mo 4.45 -1.10 9.14; Mo -4.46 -1.10 9.14; Mo 4.45 -0.88 -9.19; Mo -4.46 -0.88 -9.19; Mo -0.01 1.74 10.49; Mo -0.01 2.00 -10.47; Mo -0.01 -3.23 -10.47; Mo -0.01 -3.49 10.48; Mo 4.45 1.74 10.49; Mo -4.46 1.74 10.49; Mo 4.45 2.00 -10.47; Mo -4.46 2.00 -10.47; Mo 2.22 -2.04 11.18; Mo -2.24 -2.04 11.18; Mo -0.01 -0.37 -11.68; Mo 2.22 -1.78 -11.37; Mo -2.23 -1.78 -11.37; Mo -0.01 -0.62 11.76; Mo 2.22 3.18 11.18; Mo -2.24 3.18 11.18; Mo 6.68 0.33 9.85; Mo -6.69 0.33 9.85; Mo 6.68 0.56 -9.88; Mo -6.69 0.56 -9.88; Mo 2.22 3.45 -11.37; Mo -2.23 3.45 -11.37; Mo 4.45 -0.37 -11.68; Mo -4.46 -0.37 -11.68; Mo 4.45 -0.62 11.76; Mo -4.46 -0.62 11.76; Mo -0.01 4.61 11.76; Mo -0.01 4.86 -11.68; Mo 2.22 0.83 12.67; Mo -2.23 0.83 12.67; Mo -0.01 2.25 12.98; Mo -0.01 -2.98 12.98; Mo 4.45 2.25 12.98; Mo -4.46 2.25 12.98; Mo 6.68 0.83 12.67; Mo -6.69 0.83 12.67"}, "run_times": ["relaxations with the learned potential PET-MAD, which propose the guest's sites, 3 runs (128 to 152 atoms): 91 to 143 s each on 16 vCPUs (AMD EPYC, Intel Xeon).", "r²SCAN relaxation, 15 runs (128 to 152 atoms): 177 to 1,476 s each on 8 vCPUs (AMD EPYC, AMD EPYC 9755, Intel Xeon).", "r²SCAN single point, with a search for lower electronic states, in the DFT code, 9 runs (128 to 152 atoms): 340 to 1,584 s each on 16 vCPUs (AMD EPYC, Intel Xeon).", "PBEsol stresses of the perfect crystal, for its lattice, in the DFT code (1 atoms): 5 s on 16 vCPUs (AMD EPYC).", "PBEsol single point, with a search for lower electronic states, in the DFT code, 2 runs (128 to 152 atoms): 35 to 36 s each on one H100.", "PBEsol single point, with a search for lower electronic states, in the DFT code, 3 runs (128 to 152 atoms): 20 to 26 s each on one H200.", "RPBE stresses of the perfect crystal, for its lattice, in the DFT code (1 atoms): 4 s on 16 vCPUs (AMD EPYC).", "RPBE single point, with a search for lower electronic states, in the DFT code, 3 runs (128 to 152 atoms): 17 to 49 s each on one H100.", "PBEsol single point, with a search for lower electronic states, in the DFT code (152 atoms): 828 s on 16 vCPUs (Intel Xeon).", "RPBE single point, with a search for lower electronic states, in the DFT code (152 atoms): 761 s on 16 vCPUs (Intel Xeon).", "RPBE single point, with a search for lower electronic states, in the DFT code, 2 runs (152 atoms): 24 to 28 s each on one H200.", "r²SCAN relaxation (152 atoms): 21 s on one H200.", "r²SCAN relaxation, 5 runs (152 to 153 atoms): 443 to 745 s each on 16 vCPUs (AMD EPYC, Intel Xeon).", "r²SCAN single point, with a search for lower electronic states, in the DFT code (152 atoms): 59 s on one H200.", "r²SCAN single point, with a search for lower electronic states, in the DFT code (152 atoms): 69 s on one H100."]}